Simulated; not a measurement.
{"series": "Thermal ALD on C49-TiSi₂(021) from Ti(CH3)2Cp2", "what_changes": "the co-reactant", "about": "These values are gathered from the members' own records, and the series may have further members that aren't given here. A pair of members is compared in the methods that have both. The methods disagree on it if two put it in opposite orders, each by more than any stated margin, and it's otherwise too close to tell if one is within that margin. Signs are counted likewise. A percentage is null where the mean size is within the margin. Agreement between methods doesn't show that they're right.", "quantities": [{"quantity": "the width of the film's window of self-limited growth up to 400 °C, in K (25 for each temperature in it)", "methods_and_checks": ["Our own mean-field simulations of thermal ALD on one face of the film, every 25 °C from 50 to 650 °C, with rate constants from plane-wave DFT: rev-vdW-DF2's structures and vibrations, and each functional's single points. Doses are 10 Pa of the precursor for 2 s and 100 Pa of each co-reactant for 10 s. optB88-vdW is close kin to rev-vdW-DF2, and RPBE has no dispersion, which can give a molecule a false barrier to landing. The model has only the film's own surface and buries free carbon only where a quantity says so, so it can miss the decomposition that ends a real window. It assumes that by-products never return, so that an uphill cycle can run, that a dose of Si or B limits itself, and that just one layer of a compound film can react in a cycle, and mixes freely. It also assumes that H and a co-reactant's own species don't crowd the precursor's, though in DFT's layers they do. Many windows rest on that, so a note gives rev-vdW-DF2's value with shared crowding where it differs. Each cycle has its own list of steps, whose choice can change a carbon-bearing precursor's growth hundreds of times, and decide whether there is any. A full layer can jam, since a step's products need their whole size in it, which can give a false lack of growth. Growth can be very sensitive to those sizes: making one residue 7% smaller cut one cycle's a hundredfold, and giving fragments that differ only in H their own sizes, in place of one, moved some onsets by over 200 K, in several functionals alike. Growth counts as the film's where it's near its composition, the precursor doesn't go on depositing with its residues, and no one foreign solid stays favoured, with over one atom a nm² of its foreign elements on the face, through all the doses (in unlimited growth, the precursor's) of the last cycle, or of most of the last ones where they swing. One usually is after some dose, so a real film may be impure. Growth doesn't count as self-limited where a longer dose of the precursor, or of a co-reactant with Al or Zn, was found to raise the deposit steeply, to several layers. All four functionals put every checked deposition from a halide, a carbonyl or RuO4 too far uphill, by about half of its enthalpy's mean size, so a lack of growth, or etching, may be false even where they agree. This model missed our pass mark against published processes (70% of each outcome right, and temperatures within 50 K, better than guessing their median and 75% in order). So did an earlier version, whose cases guided its changes. It ran at its own doses, on flat faces, and is fitted to no case, but wasn't built blind to any. Growth counted, self-limited or not, at any temperature that the paper tried, unless one foreign solid stayed favoured. The figures are rev-vdW-DF2's. Its new cases are too few for a pass. Of 6 processes that grew the metal, it grew it in 3, but all of those are just old cases with one more dose. In 6 that grew an oxide or a nitride, it grew no metal, but nothing else either. For 7 precursors, its temperatures of decomposition were a mean 219 K from the published ones (42% of the absolute temperature; +162 K with its sign), or 120 K (23%; +40 K) if their carbon can become graphite, against 85 K for guessing their median. Many of the published ones are only upper bounds, and one is disputed. On the old cases, which are no test of the changes, it grew the metal in 19 of the 24 that did (RPBE in 4, and rev-vdW-DF2 in 2 if every adsorbate crowds every other), and wrongly in 3 of the 11 that didn't. It was off by 78 K (16%; +58 K) in 18 lowest reported temperatures of growth, against 47 K for guessing, and by 267 K (50%; +255 K) in 8 of decomposition, or 126 K (24%; +37 K) with graphite, against 86 K. Temperatures outside 50 to 650 °C count as those ends, and without graphite 9 of the 15 precursors didn't decompose below 650 °C. Most of the processes that grew the metal burn the ligands of Ru, Rh or Ir, and none confirms the model's growth from a chloride, or of a silicide or an aluminide. The model also missed our pass mark on published processes for Co, Cu, Ni, Pt, W and four nitrides, with no silicide or aluminide among them. They were listed beforehand, but the model was then changed after runs on closely related cycles, and a few weren't calculated. In rev-vdW-DF2 it grew the metal in 13 of 15 that did (7 if every adsorbate crowds every other, and 4 in RPBE), though two of those were only a Cu precursor's own decomposition. The count stayed at 13 until more of nitrogen's steps were added, which made it 14, but that came after these results had been seen, so the gain is no test. It grew the metal in just 2 of 12 more that had been set aside as poorer tests. It grew a conducting nitride in 2 of 10 that did, and only from 450 °C. Of 28 that gave an oxide, another nitride or nothing, it wrongly grew the conductor in 11 (4 with that crowding), and nothing in 14. With O₂ or O₃ as the only co-reactant, all 12 processes of Co, Cu, Ni and W really gave oxides, but it gave the metal in 7. It was off by a mean 122 K (23% of the absolute temperature; +89 K with its sign) in 11 lowest reported temperatures of growth, most of all on the nitrides, against 79 K for guessing their median. In 11 temperatures of decomposition, many only bounds and none on Cu or Ni, it was off by 264 K (51%; +264 K), or 135 K (26%; +84 K) with graphite, against 66 K. Those figures count as 650 °C the 2 that didn't grow below that, and the 7 that didn't decompose (1 with graphite)."], "members": [{"member": "Si2Cl6 and then H2", "note": "The precursor's carbon has no sink in the model's main runs, so any that stays shuts the face, and limits the growth by assumption. A lack of deposition by the precursor alone, or a window's upper end, is therefore no sign that it's stable. In the other limit, if its carbon can also become graphite with no barrier, which may be too easy, the precursor alone first goes on depositing at 500 °C in rev-vdW-DF2. Only bare C atoms and chains become graphite, so any other fragments can jam the face, and delay that by over 100 K.", "rev-vdW-DF2": 0.0, "r²SCAN+rVV10": 0.0, "optB88-vdW": 0.0, "RPBE": 0.0}, {"member": "Si2H6", "note": "The precursor's carbon has no sink in the model's main runs, so any that stays shuts the face, and limits the growth by assumption. A lack of deposition by the precursor alone, or a window's upper end, is therefore no sign that it's stable. In the other limit, if its carbon can also become graphite with no barrier, which may be too easy, the precursor alone first goes on depositing at 500 °C in rev-vdW-DF2. Only bare C atoms and chains become graphite, so any other fragments can jam the face, and delay that by over 100 K.", "rev-vdW-DF2": 0.0, "r²SCAN+rVV10": 0.0, "optB88-vdW": 0.0, "RPBE": 0.0}, {"member": "Si3H8", "note": "The precursor's carbon has no sink in the model's main runs, so any that stays shuts the face, and limits the growth by assumption. A lack of deposition by the precursor alone, or a window's upper end, is therefore no sign that it's stable. In the other limit, if its carbon can also become graphite with no barrier, which may be too easy, the precursor alone first goes on depositing at 500 °C in rev-vdW-DF2. Only bare C atoms and chains become graphite, so any other fragments can jam the face, and delay that by over 100 K.", "rev-vdW-DF2": 0.0, "r²SCAN+rVV10": 0.0, "optB88-vdW": 0.0, "RPBE": 0.0}, {"member": "SiCl4 and then H2", "note": "The precursor's carbon has no sink in the model's main runs, so any that stays shuts the face, and limits the growth by assumption. A lack of deposition by the precursor alone, or a window's upper end, is therefore no sign that it's stable. In the other limit, if its carbon can also become graphite with no barrier, which may be too easy, the precursor alone first goes on depositing at 500 °C in rev-vdW-DF2. Only bare C atoms and chains become graphite, so any other fragments can jam the face, and delay that by over 100 K.", "rev-vdW-DF2": 0.0, "r²SCAN+rVV10": 0.0, "optB88-vdW": 0.0, "RPBE": 0.0}, {"member": "SiH2Cl2", "note": "The precursor's carbon has no sink in the model's main runs, so any that stays shuts the face, and limits the growth by assumption. A lack of deposition by the precursor alone, or a window's upper end, is therefore no sign that it's stable. In the other limit, if its carbon can also become graphite with no barrier, which may be too easy, the precursor alone first goes on depositing at 500 °C in rev-vdW-DF2. Only bare C atoms and chains become graphite, so any other fragments can jam the face, and delay that by over 100 K. ", "rev-vdW-DF2": 0.0, "r²SCAN+rVV10": 0.0, "optB88-vdW": 0.0, "RPBE": 0.0}, {"member": "SiH2I2", "note": "The precursor's carbon has no sink in the model's main runs, so any that stays shuts the face, and limits the growth by assumption. A lack of deposition by the precursor alone, or a window's upper end, is therefore no sign that it's stable. In the other limit, if its carbon can also become graphite with no barrier, which may be too easy, the precursor alone first goes on depositing at 500 °C in rev-vdW-DF2. Only bare C atoms and chains become graphite, so any other fragments can jam the face, and delay that by over 100 K. ", "rev-vdW-DF2": 0.0, "r²SCAN+rVV10": 0.0, "optB88-vdW": 0.0, "RPBE": 0.0}, {"member": "SiH3CH3", "note": "The precursor's carbon has no sink in the model's main runs, so any that stays shuts the face, and limits the growth by assumption. A lack of deposition by the precursor alone, or a window's upper end, is therefore no sign that it's stable. In the other limit, if its carbon can also become graphite with no barrier, which may be too easy, the precursor alone first goes on depositing at 500 °C in rev-vdW-DF2. Only bare C atoms and chains become graphite, so any other fragments can jam the face, and delay that by over 100 K.", "rev-vdW-DF2": 0.0, "r²SCAN+rVV10": 0.0, "optB88-vdW": 0.0, "RPBE": 0.0}, {"member": "SiH3Cl", "note": "The precursor's carbon has no sink in the model's main runs, so any that stays shuts the face, and limits the growth by assumption. A lack of deposition by the precursor alone, or a window's upper end, is therefore no sign that it's stable. In the other limit, if its carbon can also become graphite with no barrier, which may be too easy, the precursor alone first goes on depositing at 500 °C in rev-vdW-DF2. Only bare C atoms and chains become graphite, so any other fragments can jam the face, and delay that by over 100 K. Near or below the simulated amounts of SiCl*, DFT's layers rebuild the face or react, so their saturation is unsure, and a real face may go on reacting.", "rev-vdW-DF2": 0.0, "r²SCAN+rVV10": 0.0, "optB88-vdW": 0.0, "RPBE": 0.0}, {"member": "SiH3N(CH3)2", "note": "The precursor's carbon has no sink in the model's main runs, so any that stays shuts the face, and limits the growth by assumption. A lack of deposition by the precursor alone, or a window's upper end, is therefore no sign that it's stable. In the other limit, if its carbon can also become graphite with no barrier, which may be too easy, the precursor alone first goes on depositing at 500 °C in rev-vdW-DF2. Only bare C atoms and chains become graphite, so any other fragments can jam the face, and delay that by over 100 K.", "rev-vdW-DF2": 0.0, "r²SCAN+rVV10": 0.0, "optB88-vdW": 0.0, "RPBE": 0.0}, {"member": "SiH4", "note": "The precursor's carbon has no sink in the model's main runs, so any that stays shuts the face, and limits the growth by assumption. A lack of deposition by the precursor alone, or a window's upper end, is therefore no sign that it's stable. In the other limit, if its carbon can also become graphite with no barrier, which may be too easy, the precursor alone first goes on depositing at 500 °C in rev-vdW-DF2. Only bare C atoms and chains become graphite, so any other fragments can jam the face, and delay that by over 100 K.", "rev-vdW-DF2": 0.0, "r²SCAN+rVV10": 0.0, "optB88-vdW": 0.0, "RPBE": 0.0}, {"member": "SiH4 and then H2", "note": "The precursor's carbon has no sink in the model's main runs, so any that stays shuts the face, and limits the growth by assumption. A lack of deposition by the precursor alone, or a window's upper end, is therefore no sign that it's stable. In the other limit, if its carbon can also become graphite with no barrier, which may be too easy, the precursor alone first goes on depositing at 500 °C in rev-vdW-DF2. Only bare C atoms and chains become graphite, so any other fragments can jam the face, and delay that by over 100 K.", "rev-vdW-DF2": 0.0, "r²SCAN+rVV10": 0.0, "optB88-vdW": 0.0, "RPBE": 0.0}, {"member": "SiHCl3 and then H2", "note": "The precursor's carbon has no sink in the model's main runs, so any that stays shuts the face, and limits the growth by assumption. A lack of deposition by the precursor alone, or a window's upper end, is therefore no sign that it's stable. In the other limit, if its carbon can also become graphite with no barrier, which may be too easy, the precursor alone first goes on depositing at 500 °C in rev-vdW-DF2. Only bare C atoms and chains become graphite, so any other fragments can jam the face, and delay that by over 100 K. Up to 400 °C the film is etched as TiCl4 in only some functionals (325 to 400 °C in rev-vdW-DF2; 375 to 400 °C in optB88-vdW), so that may be their error.", "rev-vdW-DF2": 0.0, "r²SCAN+rVV10": 0.0, "optB88-vdW": 0.0, "RPBE": 0.0}], "agreement": {"margin": 25.0, "all methods but RPBE": {"on_each_member's_sign": {"agree": 0, "disagree": 0, "too_close_to_tell": 12}, "on_each_pair's_order": {"agree": 0, "disagree": 0, "too_close_to_tell": 66}}, "all methods": {"on_each_member's_sign": {"agree": 0, "disagree": 0, "too_close_to_tell": 12}, "on_each_pair's_order": {"agree": 0, "disagree": 0, "too_close_to_tell": 66}}, "r²SCAN+rVV10 against rev-vdW-DF2": {"on_each_member's_sign": {"agree": 0, "disagree": 0, "too_close_to_tell": 12}, "on_each_pair's_order": {"agree": 0, "disagree": 0, "too_close_to_tell": 66}, "mean_difference": 0.0, "mean_absolute_difference_as_percent_of_the_mean_size": null, "mean_absolute_difference_in_changes_between_members_as_percent_of_their_mean_size": null}, "optB88-vdW against rev-vdW-DF2": {"on_each_member's_sign": {"agree": 0, "disagree": 0, "too_close_to_tell": 12}, "on_each_pair's_order": {"agree": 0, "disagree": 0, "too_close_to_tell": 66}, "mean_difference": 0.0, "mean_absolute_difference_as_percent_of_the_mean_size": null, "mean_absolute_difference_in_changes_between_members_as_percent_of_their_mean_size": null}, "RPBE against rev-vdW-DF2": {"on_each_member's_sign": {"agree": 0, "disagree": 0, "too_close_to_tell": 12}, "on_each_pair's_order": {"agree": 0, "disagree": 0, "too_close_to_tell": 66}, "mean_difference": 0.0, "mean_absolute_difference_as_percent_of_the_mean_size": null, "mean_absolute_difference_in_changes_between_members_as_percent_of_their_mean_size": null}}}]}